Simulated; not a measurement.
{"material": "P2₁/m MoTe₂(001) on P4₂/mmc PtS(100)", "family": "metals on semiconductors and insulators", "design": {"substrate": "PtS", "film": "MoTe2 P2_1/m", "fit": 1}, "method": "One abrupt interface between two stoichiometric slabs in vacuum, at 0 K, with the film strained to the substrate. Indices are on the axes of each space group's standard setting. Each crystal was relaxed beforehand in r²SCAN+rVV10 in VASP. The learned potential PET-MAD ranked its faces and endings, and with D3 chose the arrangement, and but for magnetic metals and some other magnets set the film's thinning and inner displacements and each slab's far face, which DFT holds as they are. r²SCAN+rVV10 in our DFT code (PAW, 480 eV, dipole correction) relaxed up to 6 Å on each side of the interface, and the same atoms of each slab alone, for up to three pairs of endings. The values are those of the pair with the highest work of separation less the cost of its two cuts, which is the potential's less what the bare slabs gain in DFT. Band edges are those of the unstrained bulk crystals in HSE06, plus any spin–orbit shift from r²SCAN in VASP, lined up by the atoms' potentials in each slab's middle, and followed to the interface along any field there.", "check_against_measurements": {"summary": "The barriers were compared with published measurements on 249 pairs, whatever face was measured and with a pair's two barriers related by its measured gap, and were 0.45 eV off for electrons and 0.53 for holes (root mean square), with the largest misses on wide gaps. Their differences between two substrates under one metal beat predicting none, though for electrons only narrowly without the gaps of over 5 eV, but those between two metals on one substrate didn't: they were 0.44 eV off against 0.38, though 70% of those measured at 0.2 eV or more had the right sign. The works were compared with those of 62 pairs, mostly from liquid drops on ceramics or glass and then raised by 28% (the median by which the solid metals' calculated surface energies exceed their liquids' measured surface tensions), and were 0.76 J/m² too high on average, most of all on nitrides, SiC and diamond, and their differences were worse than predicting none (1.04 against 0.54 J/m²). The dipole is unchecked. Where two metals' barriers were calculated to differ by 0.65 eV or more, the measured difference was typically a third of that, so a ranking of metals is the calculation's, and may not hold in real contacts. The 25 electron barriers that were calculated at 0.6 eV or less, with 1.5 eV or more for holes, were 0.5 eV too low on average. About a fifth of the library was added after this comparison: most of its magnets, ordered alloys and semimetals, every crystal of over 24 atoms, and those with Pr, Nd or a noble gas. Eleven electron barriers with those metals, seven of them Cr's, were then 0.77 eV off, or 0.43 without Cr on BN, which was 2.2 eV too low. Three more were stopped unfinished.", "properties": {"electron barrier": {"bar": "missed, with an error in a change of substrate of 0.63 eV, against a bar of 0.40 and 1.31 for predicting no change", "least_change_taken_as_resolved": "0.65 eV"}, "hole barrier": {"bar": "missed, with an error in a change of substrate of 0.80 eV, against a bar of 0.40 and 1.71 for predicting no change", "least_change_taken_as_resolved": "0.8 eV"}}, "failed": {"a barrier's change between two metals on one substrate": "an error of 0.44 eV, against a bar of 0.40 and 0.38 for predicting no change", "work of separation": "an error in a change of 1.04 J/m², against a bar of 0.45 and 0.54 for predicting no change"}}, "known_limit": "Against measurements of liquid metals on crystals with a gap, this method's works of separation did worse than predicting no change. They are those of ideal, clean faces, and can be many times the measured ones, above all on diamond, SiC and nitrides.", "warnings": ["Nothing tests how far the two crystals would react in time, or whether this interface could be grown. Other faces, endings or oxygen contents can give very different values."], "caution": "Some of these results are doubtful; see the notes after them.", "substrate": {"formula": "PtS", "space_group": "P4_2/mmc", "lattice_lengths_A": [3.476, 3.476, 6.121], "face": "(100)", "cells_in_the_ending": 2, "outer_planes_before_relaxing": "Pt, Pt₂S₄ at 1.7 Å", "on_the_relaxed_bare_face": "each element's outermost atom lies at a depth of 0.0 Å for Pt and 1.4 Å for S", "hse06_gap_eV": 1.57, "r2scan_rvv10_gap_without_spin_orbit_coupling_eV": 0.8, "spin_orbit_coupling_included": true, "bare_ionisation_energy_eV": 5.27, "bare_electron_affinity_eV": 3.7}, "film": {"formula": "MoTe2", "space_group": "P2_1/m", "lattice_lengths_A": [6.331, 3.497, 14.167], "face": "(001)", "cells_in_the_ending": 1, "outer_planes_before_relaxing": "Te, Te at 0.6 Å, Mo₂ at 2.1 Å", "on_the_relaxed_bare_face": "each element's outermost atom lies at a depth of 0.0 Å for Te and 2.0 Å for Mo", "note": "The lattice lengths are the unstrained crystal's, and the bare levels the strained film's.", "bare_work_function_eV": 4.72}, "fit": "2 cells of MoTe₂(001) on 2 of PtS(100), with [010] along [010], in 42.6 Å² and 80 atoms; the film is strained by −0.6% and −3.3% in the plane and +3.4% along its normal", "values": {"electron_barrier_eV": 1.32, "hole_barrier_eV": 0.24, "work_of_separation_J_per_m2": 1.01, "shortest_distance_across_A": 2.7, "interface_dipole_eV": -0.31}, "standard_errors": {"electron_barrier_eV": 0.2, "hole_barrier_eV": 0.2, "interface_dipole_eV": 0.2}, "definitions": {"electron_barrier_eV": "The substrate's conduction edge less the Fermi level.", "hole_barrier_eV": "The Fermi level less the substrate's valence edge.", "work_of_separation_J_per_m2": "The energy to part the interface into two relaxed slabs, with the film still strained.", "shortest_distance_across_A": "The shortest distance between an atom of the substrate and one of the film.", "interface_dipole_eV": "How far joining raises the film's levels against the substrate's, from where a common vacuum level puts them.", "standard_errors": "Rough allowances for tied endings, a field in a slab, charge in r²SCAN's bands or a semimetal's gap on the k-mesh. They aren't statistical, and leave out the method's own error."}, "search": ["the learned potential PET-MAD, with D3's dispersion, relaxed 32 placings of 4 pairs of endings, and has a work of separation of 1.19 J/m² for this one", "PtS(100) is made neutral by a partly filled outer plane, and ends, before relaxing and in 2 cells of its face, in Pt, Pt₂S₄ at 1.7 Å", "MoTe₂ ends, before relaxing and in one cell of its face, in Te, Te at 0.6 Å, Mo₂ at 2.1 Å"], "other_endings": ["in the same DFT with MoTe₂ ending in another arrangement of the same planes, which ranks 0.00 J/m² behind: electron barrier 1.32 eV, hole barrier 0.24 eV, dipole −0.30 eV and work of separation 1.01 J/m², with a bare work function of 4.73 eV for MoTe₂ and Te–Pt nearest across (its joined cell's furthest atom, of Pt, moved 0.30 Å; less sure, for charge in r²SCAN's own bands and states deep in a bare slab's gap)", "in the same DFT with PtS ending in PtS₂, Pt₂ at 1.7 Å, which ranks 0.66 J/m² behind: electron barrier 0.63 eV, hole barrier 0.94 eV, dipole −0.62 eV and work of separation 0.29 J/m², with a bare ionisation energy of 6.27 eV for PtS and Te–S nearest across (its joined cell's furthest atom, of Pt, moved 0.31 Å; less sure, for a field in a slab and states deep in a bare slab's gap)", "another pair of endings ties with the first, in this ranking or in the potential's alone, so its values could have come first"], "bonding": "shortest distance across 2.70 Å (Te–Pt, the film's atom first); contacts within 1.17 times their covalent radii and 0.7 Å of both atoms' shortest: Te–Pt 7.0 per nm² at 2.70–2.77 Å", "structure": {"cell_A": [[3.476, 0.0, 0.0], [0.0, 12.243, 0.0], [0.0, 0.0, 50.4]], "symbols": "Pt Pt S S Pt S S Pt Pt Pt S S Pt S S Pt Pt Pt S S Pt S S Pt Pt Pt S S Pt S S Pt Pt Pt S S Pt S S Pt Pt Pt S S Pt S S Pt Pt Pt S S Pt S S Pt Te Te Mo Mo Te Te Te Te Mo Mo Te Te Te Te Mo Mo Te Te Te Te Mo Mo Te Te", "substrate_atoms": 56, "positions_from_the_learned_potential_A": [[3.42, 9.18, 6.86], [1.73, 0.01, 8.43], [3.47, 10.76, 8.42], [3.47, 7.59, 8.42], [1.73, 6.1, 8.42], [3.47, 4.58, 8.26], [3.47, 1.53, 8.27], [3.48, 9.18, 10.09], [3.47, 3.06, 9.99], [1.74, 0.01, 11.79], [0.0, 10.73, 11.81], [0.0, 7.63, 11.81], [1.74, 6.11, 11.79], [0.0, 4.58, 11.76], [0.0, 1.54, 11.76], [0.0, 9.18, 13.51], [0.0, 3.06, 13.51], [1.74, 0.0, 15.24], [0.0, 10.71, 15.24], [0.0, 7.65, 15.24], [1.74, 6.12, 15.24], [0.0, 4.59, 15.24], [0.0, 1.53, 15.24], [0.0, 9.18, 16.98], [0.0, 3.06, 16.98], [1.74, 0.0, 18.72], [0.0, 10.71, 18.72], [0.0, 7.65, 18.72], [1.74, 6.12, 18.72], [0.0, 4.59, 18.72], [0.0, 1.53, 18.72], [0.0, 9.18, 20.46], [0.0, 3.06, 20.46], [1.74, 0.0, 22.2], [0.0, 10.71, 22.2], [0.0, 7.65, 22.2], [1.74, 6.12, 22.2], [0.0, 4.59, 22.2], [0.0, 1.53, 22.2], [0.0, 9.18, 23.94], [0.0, 3.06, 23.94], [1.74, 12.22, 25.67], [3.48, 10.69, 25.7], [0.01, 7.63, 25.65], [1.75, 6.11, 25.65], [0.01, 4.59, 25.66], [3.47, 1.51, 25.63], [0.0, 9.12, 27.43], [3.47, 3.03, 27.37], [1.72, 12.15, 28.94], [3.46, 10.63, 29.16], [0.01, 7.5, 29.04], [1.75, 5.97, 29.01], [0.01, 4.46, 29.2], [3.46, 1.42, 28.98], [0.01, 2.76, 30.87], [0.0, 10.24, 43.54], [1.74, 1.08, 43.01], [1.74, 9.61, 41.57], [3.47, 11.84, 41.37], [3.47, 8.12, 39.95], [1.73, 11.2, 39.39], [1.73, 7.62, 36.39], [3.47, 10.67, 35.83], [3.47, 8.27, 34.42], [1.73, 12.15, 34.21], [1.73, 9.73, 32.78], [3.47, 0.42, 32.18], [0.0, 4.12, 43.54], [1.74, 7.2, 43.01], [1.74, 3.49, 41.57], [3.47, 5.72, 41.37], [3.47, 2.0, 39.95], [1.73, 5.08, 39.39], [1.72, 1.48, 36.38], [3.47, 4.52, 35.8], [3.46, 2.07, 34.41], [1.73, 6.06, 34.21], [1.73, 3.65, 32.81], [3.47, 6.7, 32.24]], "relaxed_positions_A": [[3.42, 9.18, 6.86], [1.73, 0.01, 8.43], [3.47, 10.76, 8.42], [3.47, 7.59, 8.42], [1.73, 6.1, 8.42], [3.47, 4.58, 8.26], [3.47, 1.53, 8.27], [3.48, 9.18, 10.09], [3.47, 3.06, 9.99], [1.74, 0.01, 11.79], [0.0, 10.73, 11.81], [0.0, 7.63, 11.81], [1.74, 6.11, 11.79], [0.0, 4.58, 11.76], [0.0, 1.54, 11.76], [0.0, 9.18, 13.51], [0.0, 3.06, 13.51], [1.74, 0.0, 15.24], [0.0, 10.71, 15.24], [0.0, 7.65, 15.24], [1.74, 6.12, 15.24], [0.0, 4.59, 15.24], [0.0, 1.53, 15.24], [0.0, 9.18, 16.98], [0.0, 3.06, 16.98], [1.74, 0.0, 18.72], [0.0, 10.71, 18.72], [0.0, 7.65, 18.72], [1.74, 6.12, 18.72], [0.0, 4.59, 18.72], [0.0, 1.53, 18.72], [0.0, 9.18, 20.46], [0.0, 3.06, 20.46], [1.74, 0.0, 22.2], [0.0, 10.71, 22.2], [0.0, 7.65, 22.2], [1.74, 6.12, 22.2], [0.0, 4.59, 22.2], [0.0, 1.53, 22.2], [0.0, 9.18, 23.94], [0.0, 3.06, 23.94], [1.73, 12.22, 25.67], [3.47, 10.68, 25.71], [0.01, 7.63, 25.65], [1.75, 6.1, 25.64], [0.01, 4.58, 25.67], [3.47, 1.51, 25.63], [-0.0, 9.11, 27.45], [3.47, 3.02, 27.39], [1.71, 12.14, 28.94], [3.45, 10.63, 29.18], [0.02, 7.5, 29.07], [1.76, 5.96, 29.05], [0.02, 4.45, 29.2], [3.45, 1.41, 28.99], [0.03, 2.79, 30.89], [-0.0, 10.07, 43.65], [1.74, 0.91, 43.12], [1.73, 9.44, 41.67], [3.47, 11.67, 41.47], [3.47, 7.95, 40.05], [1.73, 11.03, 39.5], [1.73, 7.66, 36.45], [3.47, 10.69, 35.86], [3.47, 8.29, 34.48], [1.73, 12.19, 34.24], [1.73, 9.76, 32.84], [3.47, 0.43, 32.21], [-0.0, 3.95, 43.65], [1.74, 7.03, 43.12], [1.73, 3.32, 41.67], [3.47, 5.55, 41.47], [3.47, 1.83, 40.05], [1.73, 4.91, 39.5], [1.73, 1.54, 36.4], [3.47, 4.53, 35.79], [3.47, 2.11, 34.42], [1.73, 6.09, 34.25], [1.73, 3.7, 32.81], [3.47, 6.72, 32.3]], "largest_force_eV_per_A": 0.056}, "notes_on_the_results": {"warnings": ["Alone, the slab of PtS has states deep in its gap, as a face that isn't fully reconstructed does. Its bare levels, the dipole and the work may therefore be far from a real surface's, and so may the line-up where the crystals hardly bond.", "The Fermi level has reached r²SCAN's own valence band, whose carriers hold it back, so the barriers are less sure. The edges are read just behind the relaxed atoms.", "MoTe₂ has few states at its Fermi level, which its faces, strain or doping can therefore move, and it's calculated without spin–orbit coupling."]}, "run_times": ["structure search with the learned potential PET-MAD and D3 (80 atoms): 173 s on 16 vCPUs (AMD EPYC).", "r²SCAN+rVV10 potentials and edges of a bulk crystal in our DFT code (4 atoms): 8 s on 16 vCPUs (Intel Xeon).", "HSE06 band edges of a bulk crystal in our DFT code (4 atoms): 8 s on 16 vCPUs (Intel Xeon).", "r²SCAN+rVV10 relaxation of a slab in our DFT code, 7 runs (24 to 80 atoms): 54 to 579 s each on 16 vCPUs (AMD EPYC, Intel Xeon).", "r²SCAN+rVV10 single point of a slab in our DFT code, 3 runs (80 atoms): 261 to 363 s each on 60 vCPUs (AMD EPYC, Intel Xeon).", "r²SCAN+rVV10 single point of a slab in our DFT code, 4 runs (24 to 56 atoms): 162 to 314 s each on 16 vCPUs (Intel Xeon)."]}